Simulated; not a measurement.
{"material": "Ia-3 La₂O₃(110) on Pbam Bi₂Al₄O₉(100)", "family": "junctions of semiconductors and insulators", "design": {"substrate": "Bi2Al4O9", "film": "La2O3 Ia-3", "fit": 1}, "method": "One abrupt interface between two stoichiometric slabs in vacuum, at 0 K, with the film strained to the substrate. Indices are on the axes of each space group's standard setting. Each crystal was relaxed beforehand in r²SCAN+rVV10 in VASP. The learned potential PET-MAD ranked its faces and endings, and with D3 chose the arrangement, and but for magnetic metals and some other magnets set the film's thinning and inner displacements and each slab's far face, which DFT holds as they are. r²SCAN+rVV10 in our DFT code (PAW, 480 eV, dipole correction) relaxed up to 6 Å on each side of the interface, and the same atoms of each slab alone, for up to three pairs of endings. The values are those of the pair with the highest work of separation less the cost of its two cuts, which is the potential's less what the bare slabs gain in DFT. Band edges are those of the unstrained bulk crystals in HSE06, plus any spin–orbit shift from r²SCAN in VASP, lined up by the atoms' potentials in each slab's middle, and followed to the interface along any field there.", "check_against_measurements": {"summary": "The valence offsets were compared with published measurements on 103 pairs, whatever face was measured, and the conduction offsets on 40, many of them derived from measured gaps. They were 0.91 and 0.93 eV off (root mean square). Half of the valence offsets were within 0.38 eV, but 19 missed by over 1 eV, and the worst by 3.9 eV. Sorted afterwards, those with a face that is said to be made neutral by a partly filled plane, or with a warning of a field, did no better than predicting no change, and those with a gap of over 6 eV were about 1.2 eV off. The work and the dipole are unchecked. About a fifth of the library was added after this comparison: most of its magnets, ordered alloys and semimetals, every crystal of over 24 atoms, and those with Pr, Nd or a noble gas.", "properties": {"valence offset": {"bar": "missed, with a mean error in a change of 0.92 eV, against a bar of 0.35 and 1.76 for predicting no change", "least_change_taken_as_resolved": "0.95 eV"}, "conduction offset": {"bar": "missed, with a mean error in a change of 0.70 eV, against a bar of 0.35 and 1.42 for predicting no change", "least_change_taken_as_resolved": "0.95 eV"}}}, "warnings": ["Only those faces of Bi₂Al₄O₉ that have small cells were tried, so it may have one of lower energy.", "Only those faces of La₂O₃ that have small cells were tried, so it may have one of lower energy.", "Nothing tests how far the two crystals would react in time, or whether this interface could be grown. Other faces, endings or oxygen contents can give very different values."], "substrate": {"formula": "Bi2Al4O9", "space_group": "Pbam", "lattice_lengths_A": [7.695, 8.102, 5.677], "face": "(100)", "cells_in_the_ending": 1, "outer_planes_before_relaxing": "Bi, AlO₄ at 1.5 Å, Al₂O at 2.6 Å", "on_the_relaxed_bare_face": "each element's outermost atom lies at a depth of 0.0 Å for Bi, 1.2 Å for O and 2.1 Å for Al", "hse06_gap_eV": 3.86, "r2scan_rvv10_gap_without_spin_orbit_coupling_eV": 3.17, "spin_orbit_coupling_included": true, "bare_ionisation_energy_eV": 5.76, "bare_electron_affinity_eV": 1.9}, "film": {"formula": "La2O3", "space_group": "Ia-3", "lattice_lengths_A": [11.335, 11.335, 11.335], "face": "(110)", "cells_in_the_ending": 1, "outer_planes_before_relaxing": "LaO₃, La₃O₃ at 0.4 Å, La₃O₄ at 2.2 Å, LaO₂ at 2.5 Å", "on_the_relaxed_bare_face": "each element's outermost atom lies at a depth of 0.0 Å for O and 0.1 Å for La", "note": "The lattice lengths are the unstrained crystal's, and the bare levels the strained film's.", "hse06_gap_eV": 4.91, "r2scan_rvv10_gap_without_spin_orbit_coupling_eV": 3.78, "spin_orbit_coupling_included": true, "bare_ionisation_energy_eV": 5.19, "bare_electron_affinity_eV": 0.28}, "fit": "1 cell of La₂O₃(110) on 2 of Bi₂Al₄O₉(100), with [1-11] along [01-1], in 92.0 Å² and 250 atoms; the film is strained by +1.1% and +0.2% in the plane and −0.5% along its normal", "values": {"valence_offset_eV": 0.01, "conduction_offset_eV": 1.06, "work_of_separation_J_per_m2": 1.06, "shortest_distance_across_A": 2.17, "interface_dipole_eV": -0.57, "alignment": "between types I and II, as the two valence edges are nearly level"}, "standard_errors": {}, "definitions": {"valence_offset_eV": "The film's valence edge less the substrate's.", "conduction_offset_eV": "The film's conduction edge less the substrate's.", "work_of_separation_J_per_m2": "The energy to part the interface into two relaxed slabs, with the film still strained.", "shortest_distance_across_A": "The shortest distance between an atom of the substrate and one of the film.", "interface_dipole_eV": "How far joining raises the film's levels against the substrate's, from where a common vacuum level puts them."}, "search": ["the learned potential PET-MAD, with D3's dispersion, relaxed 32 placings of 2 pairs of endings, and has a work of separation of 1.13 J/m² for this one", "Bi₂Al₄O₉ ends, before relaxing and in one cell of its face, in Bi, AlO₄ at 1.5 Å, Al₂O at 2.6 Å", "La₂O₃ ends, before relaxing and in one cell of its face, in LaO₃, La₃O₃ at 0.4 Å, La₃O₄ at 2.2 Å, LaO₂ at 2.5 Å"], "other_endings": ["in the same DFT with La₂O₃ ending in La₃O₄, LaO₂ at 0.4 Å, LaO₃ at 2.0 Å, La₃O₃ at 2.4 Å, which ranks 0.07 J/m² behind: valence offset +0.23 eV, conduction offset +1.28 eV, dipole −0.47 eV and work of separation 1.00 J/m², with a bare ionisation energy of 5.06 eV for La₂O₃ and O–Bi nearest across (its joined cell's furthest atom, of Al, moved 0.96 Å; less sure, for the start of a reaction or of mixing)"], "bonding": "shortest distance across 2.17 Å (O–Bi, the film's atom first); contacts within 1.17 times their covalent radii and 0.7 Å of both atoms' shortest: O–Bi 3.3 per nm² at 2.17–2.26 Å, La–O 4.3 per nm² at 2.47–3.18 Å, La–Al 1.1 per nm² at 3.48 Å", "structure": {"cell_A": [[5.677, 8.102, 0.0], [-5.677, 8.102, 0.0], [0.0, 0.0, 53.76]], "symbols": "Bi Al O O O O Al Al O O O O O Al Bi Bi Al O O O O Al Al O O O O O Al Bi Bi Al O O O O Al Al O O O O O Al Bi Bi Al O O O O Al Al O O O O O Al Bi Bi Al O O O O Al Al O O O O O Al Bi Bi Al O O O O Al Al O O O O O Al Bi Bi Al O O O O Al Al O O O O O Al Bi Bi Al O O O O Al Al O O O O O Al Bi Bi Al O O O O Al Al O O O O O Al Bi Bi Al O O O O Al Al O O O O O Al Bi La O O O La La O O O La O La O O La La O O La O La O O O La La O O O La O La O O La La O O La O La O O O La La O O O La O La O O La La O O La O La O O O La La O O O La O La O O La La O O La O La O O O La La O O O La O La O O La La O O La O", "substrate_atoms": 150, "positions_from_the_learned_potential_A": [[0.0, 1.06, 7.12], [-2.84, 10.36, 9.22], [0.0, 7.5, 8.34], [2.84, 7.45, 8.54], [-4.31, 9.89, 8.45], [-1.37, 9.88, 8.45], [-1.44, 7.83, 9.5], [-4.24, 7.83, 9.5], [-2.84, 11.94, 9.84], [4.23, 6.4, 10.64], [1.45, 6.4, 10.64], [-2.84, 9.05, 10.54], [-0.0, 0.48, 10.57], [2.84, 5.3, 10.77], [-0.0, 2.69, 10.89], [-0.0, 6.75, 12.17], [-2.84, 9.42, 12.31], [0.0, 4.59, 12.35], [2.84, 4.76, 12.43], [-1.41, 10.46, 12.49], [1.41, 2.36, 12.49], [1.48, 4.05, 13.46], [-1.48, 12.15, 13.46], [-2.84, 8.1, 13.46], [1.42, 5.72, 14.43], [-1.42, 13.82, 14.43], [-2.84, 11.45, 14.51], [0.0, 3.5, 14.56], [2.84, 6.79, 14.6], [-0.0, 1.34, 14.74], [-0.0, 5.39, 16.02], [-2.84, 10.84, 16.16], [0.0, 7.55, 16.2], [2.84, 7.4, 16.25], [-4.26, 9.77, 16.33], [-1.42, 9.77, 16.33], [-1.48, 8.1, 17.3], [-4.2, 8.1, 17.3], [2.84, 4.05, 17.3], [4.26, 6.43, 18.28], [1.42, 6.43, 18.28], [-2.84, 8.81, 18.36], [0.0, 0.55, 18.4], [2.84, 5.36, 18.45], [-0.0, 2.71, 18.59], [-0.0, 6.76, 19.87], [-2.84, 9.41, 20.01], [-0.0, 4.61, 20.05], [2.84, 4.76, 20.09], [-1.42, 10.48, 20.18], [1.42, 2.38, 20.18], [1.48, 4.05, 21.15], [-1.48, 12.15, 21.15], [-2.84, 8.1, 21.15], [1.4, 5.74, 22.05], [-1.45, 13.86, 22.19], [-2.84, 11.43, 22.19], [0.0, 3.5, 22.29], [2.79, 6.8, 22.3], [0.08, 1.3, 22.51], [0.06, 5.4, 23.68], [-2.85, 10.87, 23.86], [0.03, 7.66, 23.98], [2.54, 7.1, 24.09], [-4.2, 9.74, 24.09], [-1.43, 9.8, 24.02], [-1.37, 8.28, 25.08], [-4.18, 8.22, 25.2], [2.74, 4.2, 24.81], [4.27, 6.44, 25.82], [1.61, 6.03, 26.72], [-2.73, 8.76, 26.18], [0.11, 0.4, 26.43], [2.73, 5.79, 25.38], [-0.01, 7.05, 27.55], [0.0, 9.17, 7.12], [2.84, 10.36, 9.22], [0.0, 15.6, 8.34], [-2.84, 7.45, 8.54], [1.37, 9.89, 8.45], [4.3, 9.88, 8.45], [4.24, 7.83, 9.5], [1.44, 7.83, 9.5], [2.84, 11.94, 9.84], [-1.45, 6.4, 10.64], [-4.23, 6.4, 10.64], [2.83, 9.05, 10.54], [-0.0, 8.58, 10.57], [-2.84, 5.3, 10.77], [-0.0, 10.79, 10.89], [-0.0, 14.85, 12.17], [2.84, 9.42, 12.31], [0.0, 12.69, 12.35], [-2.84, 4.76, 12.43], [-1.41, 2.36, 12.49], [1.41, 10.46, 12.49], [1.48, 12.15, 13.46], [-1.48, 4.05, 13.46], [2.84, 8.1, 13.46], [1.42, 13.82, 14.43], [-1.42, 5.72, 14.43], [2.84, 11.45, 14.51], [0.0, 11.6, 14.56], [-2.84, 6.79, 14.6], [-0.0, 9.44, 14.74], [-0.0, 13.49, 16.02], [2.84, 10.84, 16.16], [0.0, 15.65, 16.2], [-2.84, 7.4, 16.25], [1.42, 9.77, 16.33], [4.26, 9.77, 16.33], [4.2, 8.1, 17.3], [1.48, 8.1, 17.3], [-2.84, 4.05, 17.3], [-1.42, 6.43, 18.28], [-4.26, 6.43, 18.28], [2.84, 8.81, 18.36], [-0.0, 8.66, 18.4], [-2.84, 5.36, 18.45], [-0.0, 10.82, 18.59], [-0.0, 14.87, 19.87], [2.84, 9.41, 20.01], [-0.0, 12.71, 20.05], [-2.84, 4.76, 20.09], [-1.42, 2.38, 20.18], [1.42, 10.48, 20.18], [1.48, 12.15, 21.15], [-1.48, 4.05, 21.15], [2.84, 8.1, 21.15], [1.42, 13.83, 22.15], [-1.41, 5.72, 22.15], [2.85, 11.44, 22.17], [-0.01, 11.62, 22.25], [-2.83, 6.78, 22.25], [-0.04, 9.48, 22.41], [-0.02, 13.5, 23.75], [2.93, 10.85, 23.8], [0.06, 15.7, 24.03], [-2.78, 7.25, 23.98], [1.47, 9.87, 23.92], [4.24, 9.67, 24.01], [4.38, 8.26, 25.23], [1.48, 8.45, 24.97], [-2.64, 4.15, 24.8], [-1.29, 6.4, 25.88], [-4.11, 6.35, 25.94], [2.86, 8.81, 26.07], [0.13, 8.66, 26.25], [-2.71, 5.81, 25.12], [0.03, 14.67, 27.48], [-0.07, 7.21, 46.64], [-1.0, 13.75, 46.53], [3.94, 9.55, 46.6], [1.23, 5.24, 46.45], [-0.38, 3.47, 46.4], [-0.42, 11.58, 46.44], [1.15, 1.81, 46.15], [-1.64, 5.7, 46.24], [-1.08, 9.32, 46.35], [-0.15, 15.96, 46.25], [1.28, 11.52, 44.95], [2.8, 5.71, 44.85], [1.19, 7.65, 44.78], [-4.1, 7.37, 44.64], [-2.88, 9.47, 44.64], [2.75, 9.57, 44.6], [-1.71, 11.67, 44.53], [-1.37, 3.34, 44.31], [-2.94, 5.3, 44.34], [4.24, 7.68, 44.29], [-0.07, 11.32, 42.75], [-4.48, 9.76, 42.72], [1.64, 5.41, 42.74], [-1.42, 9.25, 42.6], [0.25, 7.51, 42.56], [0.27, 15.65, 42.56], [-1.44, 5.81, 42.5], [1.59, 9.64, 42.43], [1.16, 13.37, 42.41], [-0.04, 3.7, 42.36], [4.24, 7.44, 40.89], [-2.91, 9.79, 40.82], [-1.32, 11.72, 40.8], [-1.75, 3.33, 40.69], [2.78, 5.49, 40.59], [-2.9, 5.5, 40.59], [-4.05, 7.66, 40.5], [1.21, 7.36, 40.39], [2.79, 9.3, 40.37], [1.32, 3.55, 40.3], [-0.06, 15.38, 38.82], [-1.3, 5.71, 38.76], [-1.73, 9.46, 38.74], [1.32, 13.29, 38.66], [-0.37, 11.56, 38.6], [-0.39, 3.46, 38.6], [1.33, 9.84, 38.54], [-1.74, 13.68, 38.46], [4.37, 9.33, 38.44], [-0.06, 7.75, 38.38], [1.32, 3.39, 36.9], [-2.89, 5.73, 36.83], [-4.47, 7.68, 36.82], [1.63, 7.37, 36.7], [2.78, 9.54, 36.61], [-2.9, 9.55, 36.61], [-1.75, 3.61, 36.51], [-1.33, 11.41, 36.4], [2.77, 5.26, 36.39], [-1.44, 7.59, 36.31], [-0.05, 3.23, 34.83], [1.19, 9.76, 34.77], [1.61, 13.51, 34.76], [4.24, 9.24, 34.67], [0.26, 15.63, 34.61], [0.27, 7.53, 34.61], [-1.44, 13.9, 34.55], [-4.06, 9.62, 34.47], [1.18, 5.28, 34.46], [-0.06, 11.81, 34.39], [-1.43, 7.48, 32.94], [2.75, 9.82, 32.81], [-1.35, 3.67, 32.88], [-1.74, 11.39, 32.7], [-2.93, 5.49, 32.61], [2.8, 5.46, 32.65], [1.66, 7.66, 32.59], [-4.44, 7.39, 32.5], [-2.88, 9.33, 32.36], [1.28, 11.66, 32.33], [-0.05, 7.33, 30.95], [-1.28, 13.77, 30.83], [3.95, 9.57, 30.79], [1.3, 5.28, 30.75], [-0.36, 3.49, 30.64], [-0.38, 11.5, 30.46], [-4.36, 9.85, 30.55], [-1.75, 5.6, 30.51], [-1.4, 9.24, 30.31], [-0.12, 15.95, 30.62], [1.49, 11.6, 29.02], [2.8, 5.7, 29.0], [1.4, 7.88, 29.08], [-4.07, 7.33, 28.97], [-3.02, 9.55, 28.53], [2.94, 9.62, 28.36], [-2.14, 11.64, 28.82], [-1.31, 3.45, 28.54], [-2.81, 5.15, 28.5], [4.2, 7.63, 28.67]], "relaxed_positions_A": [[0.0, 1.06, 7.12], [-2.84, 10.36, 9.22], [0.0, 7.5, 8.34], [2.84, 7.45, 8.54], [-4.31, 9.89, 8.45], [-1.37, 9.88, 8.45], [-1.44, 7.83, 9.5], [-4.24, 7.83, 9.5], [-2.84, 11.94, 9.84], [4.23, 6.4, 10.64], [1.45, 6.4, 10.64], [-2.84, 9.05, 10.54], [-0.0, 0.48, 10.57], [2.84, 5.3, 10.77], [-0.0, 2.69, 10.89], [-0.0, 6.75, 12.17], [-2.84, 9.42, 12.31], [0.0, 4.59, 12.35], [2.84, 4.76, 12.43], [-1.41, 10.46, 12.49], [1.41, 2.36, 12.49], [1.48, 4.05, 13.46], [-1.48, 12.15, 13.46], [-2.84, 8.1, 13.46], [1.42, 5.72, 14.43], [-1.42, 13.82, 14.43], [-2.84, 11.45, 14.51], [0.0, 3.5, 14.56], [2.84, 6.79, 14.6], [0.0, 1.34, 14.74], [0.0, 5.39, 16.02], [-2.84, 10.84, 16.16], [0.0, 7.55, 16.2], [2.84, 7.4, 16.25], [-4.26, 9.77, 16.33], [-1.42, 9.77, 16.33], [-1.48, 8.1, 17.3], [-4.2, 8.1, 17.3], [2.84, 4.05, 17.3], [4.26, 6.43, 18.28], [1.42, 6.43, 18.28], [-2.84, 8.81, 18.36], [0.0, 0.55, 18.4], [2.84, 5.36, 18.45], [0.0, 2.71, 18.59], [0.0, 6.76, 19.87], [-2.84, 9.41, 20.01], [0.0, 4.61, 20.05], [2.84, 4.76, 20.09], [-1.42, 10.48, 20.18], [1.42, 2.38, 20.18], [1.48, 4.05, 21.15], [-1.48, 12.15, 21.15], [-2.84, 8.1, 21.15], [1.39, 5.74, 22.03], [-1.45, 13.86, 22.18], [-2.84, 11.43, 22.19], [0.01, 3.5, 22.29], [2.79, 6.79, 22.3], [0.08, 1.31, 22.53], [0.06, 5.41, 23.69], [-2.85, 10.87, 23.86], [0.03, 7.67, 23.96], [2.52, 7.1, 24.09], [-4.2, 9.74, 24.1], [-1.43, 9.81, 24.03], [-1.37, 8.27, 25.09], [-4.17, 8.21, 25.22], [2.74, 4.22, 24.78], [4.28, 6.43, 25.8], [1.58, 6.03, 26.72], [-2.72, 8.74, 26.2], [0.12, 0.38, 26.44], [2.72, 5.8, 25.4], [-0.01, 7.07, 27.57], [0.0, 9.17, 7.12], [2.84, 10.36, 9.22], [0.0, 15.6, 8.34], [-2.84, 7.45, 8.54], [1.37, 9.89, 8.45], [4.3, 9.88, 8.45], [4.24, 7.83, 9.5], [1.44, 7.83, 9.5], [2.84, 11.94, 9.84], [-1.45, 6.4, 10.64], [-4.23, 6.4, 10.64], [2.83, 9.05, 10.54], [-0.0, 8.58, 10.57], [-2.84, 5.3, 10.77], [-0.0, 10.79, 10.89], [-0.0, 14.85, 12.17], [2.84, 9.42, 12.31], [0.0, 12.69, 12.35], [-2.84, 4.76, 12.43], [-1.41, 2.36, 12.49], [1.41, 10.46, 12.49], [1.48, 12.15, 13.46], [-1.48, 4.05, 13.46], [2.84, 8.1, 13.46], [1.42, 13.82, 14.43], [-1.42, 5.72, 14.43], [2.84, 11.45, 14.51], [0.0, 11.6, 14.56], [-2.84, 6.79, 14.6], [0.0, 9.44, 14.74], [0.0, 13.49, 16.02], [2.84, 10.84, 16.16], [0.0, 15.65, 16.2], [-2.84, 7.4, 16.25], [1.42, 9.77, 16.33], [4.26, 9.77, 16.33], [4.2, 8.1, 17.3], [1.48, 8.1, 17.3], [-2.84, 4.05, 17.3], [-1.42, 6.43, 18.28], [-4.26, 6.43, 18.28], [2.84, 8.81, 18.36], [0.0, 8.66, 18.4], [-2.84, 5.36, 18.45], [0.0, 10.82, 18.59], [0.0, 14.87, 19.87], [2.84, 9.41, 20.01], [0.0, 12.71, 20.05], [-2.84, 4.76, 20.09], [-1.42, 2.38, 20.18], [1.42, 10.48, 20.18], [1.48, 12.15, 21.15], [-1.48, 4.05, 21.15], [2.84, 8.1, 21.15], [1.42, 13.83, 22.14], [-1.41, 5.72, 22.14], [2.85, 11.44, 22.16], [-0.02, 11.62, 22.25], [-2.84, 6.78, 22.25], [-0.05, 9.48, 22.43], [-0.03, 13.51, 23.76], [2.93, 10.85, 23.8], [0.05, 15.71, 24.02], [-2.78, 7.25, 23.98], [1.47, 9.87, 23.92], [4.24, 9.67, 24.01], [4.38, 8.26, 25.26], [1.48, 8.45, 24.99], [-2.64, 4.16, 24.78], [-1.27, 6.39, 25.86], [-4.13, 6.35, 25.91], [2.87, 8.81, 26.07], [0.13, 8.66, 26.25], [-2.71, 5.81, 25.12], [0.04, 14.66, 27.5], [-0.07, 7.2, 46.69], [-0.99, 13.75, 46.59], [3.95, 9.54, 46.66], [1.24, 5.24, 46.5], [-0.37, 3.46, 46.45], [-0.41, 11.57, 46.5], [1.16, 1.8, 46.2], [-1.63, 5.69, 46.29], [-1.07, 9.32, 46.4], [-0.14, 15.95, 46.31], [1.28, 11.51, 45.01], [2.81, 5.7, 44.91], [1.2, 7.65, 44.83], [-4.09, 7.36, 44.69], [-2.87, 9.46, 44.69], [2.75, 9.56, 44.66], [-1.7, 11.66, 44.59], [-1.36, 3.33, 44.36], [-2.93, 5.3, 44.39], [4.25, 7.67, 44.35], [-0.06, 11.31, 42.81], [-4.47, 9.75, 42.78], [1.65, 5.4, 42.79], [-1.41, 9.24, 42.66], [0.26, 7.51, 42.61], [0.27, 15.64, 42.62], [-1.43, 5.8, 42.56], [1.6, 9.64, 42.48], [1.17, 13.37, 42.47], [-0.03, 3.69, 42.41], [4.25, 7.43, 40.94], [-2.9, 9.78, 40.87], [-1.32, 11.72, 40.85], [-1.75, 3.32, 40.74], [2.79, 5.49, 40.65], [-2.89, 5.49, 40.65], [-4.04, 7.66, 40.56], [1.22, 7.36, 40.44], [2.8, 9.29, 40.43], [1.33, 3.54, 40.35], [-0.05, 15.37, 38.88], [-1.3, 5.7, 38.81], [-1.72, 9.46, 38.8], [1.33, 13.28, 38.71], [-0.36, 11.55, 38.66], [-0.38, 3.46, 38.65], [1.33, 9.83, 38.59], [-1.73, 13.67, 38.51], [4.38, 9.32, 38.5], [-0.06, 7.75, 38.43], [1.33, 3.38, 36.96], [-2.88, 5.72, 36.88], [-4.46, 7.67, 36.87], [1.64, 7.36, 36.76], [2.79, 9.53, 36.66], [-2.89, 9.54, 36.66], [-1.74, 3.6, 36.57], [-1.32, 11.4, 36.45], [2.78, 5.25, 36.44], [-1.43, 7.59, 36.36], [-0.05, 3.22, 34.89], [1.19, 9.75, 34.82], [1.62, 13.5, 34.81], [4.24, 9.24, 34.73], [0.27, 15.62, 34.67], [0.28, 7.52, 34.67], [-1.43, 13.89, 34.61], [-4.05, 9.61, 34.52], [1.19, 5.27, 34.51], [-0.05, 11.8, 34.44], [-1.43, 7.47, 32.96], [2.76, 9.81, 32.87], [-1.34, 3.65, 32.9], [-1.74, 11.39, 32.73], [-2.93, 5.47, 32.66], [2.8, 5.45, 32.7], [1.66, 7.65, 32.62], [-4.44, 7.38, 32.52], [-2.88, 9.32, 32.41], [1.29, 11.65, 32.37], [-0.05, 7.31, 30.99], [-1.28, 13.75, 30.83], [3.94, 9.55, 30.8], [1.3, 5.27, 30.78], [-0.36, 3.47, 30.67], [-0.38, 11.5, 30.51], [-4.36, 9.82, 30.57], [-1.74, 5.59, 30.53], [-1.38, 9.23, 30.34], [-0.12, 15.93, 30.64], [1.51, 11.58, 29.06], [2.8, 5.68, 29.03], [1.39, 7.86, 29.06], [-4.09, 7.31, 28.95], [-2.99, 9.53, 28.57], [2.95, 9.61, 28.41], [-2.14, 11.64, 28.84], [-1.3, 3.43, 28.55], [-2.79, 5.13, 28.53], [4.22, 7.61, 28.66]], "largest_force_eV_per_A": 0.058}, "run_times": ["structure search with the learned potential PET-MAD and D3 (250 atoms): 837 s on 16 vCPUs (AMD EPYC).", "r²SCAN+rVV10 potentials and edges of a bulk crystal in our DFT code, 2 runs (30 to 40 atoms): 7 to 14 s each on 16 vCPUs (AMD EPYC).", "HSE06 band edges of a bulk crystal in our DFT code, 2 runs (30 to 40 atoms): 16 to 18 s each on 60 vCPUs (AMD EPYC).", "r²SCAN+rVV10 relaxation of a slab in our DFT code, 5 runs (100 to 250 atoms): 92 to 1,599 s each on 16 vCPUs (Intel Xeon).", "r²SCAN+rVV10 single point of a slab in our DFT code, 5 runs (100 to 250 atoms): 65 to 213 s each on 16 vCPUs (Intel Xeon)."]}